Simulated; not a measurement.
{"reaction": "Ta(CH3)3Cl2 + Ga(CH3)3 → Ta(CH3)4Cl + Ga(CH3)2Cl", "what": "Exchange of ligands in the gas: Cl on Ta changes places with CH3 on the Ga of Ga(CH3)3.", "about": "One reaction of two uncharged molecules in the gas. The first is a precursor for atomic layer or chemical vapour deposition, a fragment of one or the product of its earlier exchanges, and the other a co-reactant, etchant, by-product or radical that it may meet. Such reactions run where doses overlap, and are only analogues of those on a surface. The reaction was listed by rule, so the same pair may react faster in another way, and its molecules may never have been made. Each is taken as a monomer, though some, such as BH3 and many of Al's, dimerise. Formulas show which atoms are joined, and no multiple bonds.", "method": {"program": "PySCF 2.15.1, in Gaussian basis sets with density fitting. Elements beyond Kr have scalar-relativistic core potentials, and lighter ones no relativity.", "search": "The learned potential OrbMol-v2 searched each molecule's shapes, conformers and spins. It sought the path from random guesses with the bonds half made, and by drawing the free molecules together, and followed each saddle down on both sides. Isomers of one complex are taken to interconvert freely.", "structures": "The lowest few forms of each molecule and the lowest path's saddles were relaxed in ωB97X-D3(BJ), in def2-TZVP with def2-SVP on C and H. So were that path's intermediates, and the reactants' complex and the deepest one where the potential binds them by over 34 kJ/mol, in one whole spin. That functional also gave the harmonic vibrations (by finite differences), the dipoles, the Mayer bond orders and the Hirshfeld charges, whose free atoms are spherical, spin-restricted Hartree–Fock ones.", "energies": "Single points on those structures in def2-TZVPD, with no counterpoise correction. ωB97M-V is the main method, and each molecule has the spin that is lowest in it. Open shells are unrestricted, and so is a singlet saddle, pair's complex or molecule with a partly filled d shell, where ωB97X-D3(BJ) finds that lower. Those states were tested for stability only in that functional, from which the others start. The d⁰ molecules of Cr, Ru and Os were tested too, unless a doubt says otherwise, but are taken as open shells only where all four functionals prefer that by 8 kJ/mol or more, since exact exchange favours it. Other singlet molecules are restricted and untested. r²SCAN has no exact exchange, and usually puts barriers too low. Spin–orbit coupling is left out, but for the levels of free O, OH and halogen atoms, which are from separate first-order PBE0 runs in our DFT code.", "CCSD(T)": "On restricted Hartree–Fock orbitals with a frozen core, in def2-TZVPP, plus MP2's change on going to def2-QZVPP. It isn't extrapolated to a complete basis. Transition metals' outer s and p shells, and the d shells of Ga to Br and In to I, are correlated in these valence bases with no counterpoise correction, which overbinds their saddles and complexes (by up to 26 kJ/mol, or 39%, in a few tests in MP2).", "thermal_terms": "Ideal gases at 1 bar, of rigid rotors with unscaled harmonic vibrations, each in one conformer. The entropy of modes under about 100 cm⁻¹ is damped by Grimme's formula. All the methods share these terms.", "rates": "Transition-state theory from the free reactants over each saddle, with Eckart's tunnelling. That is in series with their meeting, as hard spheres 5 Å across, and with the products' parting, by detailed balance with such a meeting (or for a single product, with its falling apart at kT/h). They're forward rates, in the limit of high pressure, with any complex in a steady state. An error of 10 kJ/mol changes one eightfold at 300 °C. The shared entropies' error can be tenfold too, and isn't in the spread."}, "known_errors": ["Against measurements on small molecules, ωB97M-V missed three of our five marks. Its reaction enthalpies are off by 7 kJ/mol on average (8%) in 27 cases with no transition metal, which passed, and by 20 (24%) in 14 with one, which missed. Its 16 rates of abstraction are off threefold on average, which passed. Its 12 other rates are off twentyfold, and their changes between like cases by 106%, which missed. The worst are its only two of transition metals: Ti(NMe2)4 with NH3 is ten million times too slow, for no known reason, and Fe(CO)4 with H2, which changes spin, 20,000 times too fast. Its 20 activation energies are off by 7 kJ/mol (42%), which missed. In that order CCSD(T), which lacks that Ti case, is off by 6%, 16%, elevenfold, eightfold and 21%. Four more cases have no calculated rate. Nearly all the rates are of silanes and germanes, and none is of Mo, W, Ru, Rh or Ir, nor of an exchange between centres, a silylation, an addition to an oxo or a transfer of O.", "In 47 random cases with a rate, most of them small, a separate search from other random starts gave one over ten times higher in 1 (2%), by 300,000 times, and over ten times lower in 2.", "DFT refines only the potential's lowest saddle for a stage, unless that fails. "], "molecules": {"Ta(CH3)3Cl2": {"spin": "singlet", "reacting_bonds": ["Ta–Cl 2.33 Å, order 1.11"], "charges_e": ["Ta +0.68"], "dipole_D": 0.05, "symmetry_number": 6}, "Ga(CH3)3": {"spin": "singlet", "reacting_bonds": ["Ga–C 1.97 Å, order 1.03"], "charges_e": ["Ga +0.52"], "dipole_D": 0.0, "symmetry_number": 6}, "Ta(CH3)4Cl": {"spin": "singlet", "reacting_bonds": ["Ta–C 2.15 Å, order 1.10"], "charges_e": ["Ta +0.72"], "dipole_D": 1.92, "symmetry_number": 1}, "Ga(CH3)2Cl": {"spin": "singlet", "reacting_bonds": ["Ga–Cl 2.17 Å, order 1.04"], "charges_e": ["Ga +0.53"], "dipole_D": 2.94, "symmetry_number": 2}}, "reaction_enthalpy_at_298_K_kJ_mol": {"ωB97M-V": 42.6, "PW6B95-D3(BJ)": 47.3, "PBE0-D3(BJ)": 46.5, "r²SCAN-D4": 47.5, "CCSD(T)": 49.6, "range": "7.0 kJ/mol, 15% of their mean size", "signs": "agree"}, "of_which_zero_point_kJ_mol": -1.3, "reaction_entropy_at_298_K_J_mol_K": 18.2, "ωB97M-V_reaction_free_energy_at_1_bar_kJ_mol": {"100 °C": 35.4, "200 °C": 33.0, "300 °C": 30.4, "400 °C": 27.7}, "paths": [{"whole_spin": "singlet", "tries": 128, "path": "The lowest found. A lower one may exist.", "stages": [{"saddle_between": "the reactants' complex and an intermediate with both the old and the new bonds, by descents in DFT", "imaginary_mode_cm-1": "15i", "enthalpy_over_the_free_reactants_at_298_K_kJ_mol": {"ωB97M-V": 6.0, "PW6B95-D3(BJ)": 7.4, "PBE0-D3(BJ)": 12.0, "r²SCAN-D4": 11.7, "range": "6.0 kJ/mol, 65% of their mean size", "signs": "agree"}, "of_which_zero_point_kJ_mol": 7.2, "entropy_at_298_K_J_mol_K": -191.6, "parting": ["Ta–Cl 2.40 Å, order 0.90", "Ga–C 2.00 Å, order 0.96"], "forming": ["Ta–C 3.41 Å, order 0.11", "Ga–Cl 2.65 Å, order 0.20"], "charge_on_the_first_reactants_atoms_e": 0.15, "structure_Å": "Ta 0.00 0.00 0.00; C -1.45 -1.42 -0.73; H -2.11 -0.91 -1.45; H -2.08 -1.75 0.12; H -1.02 -2.30 -1.21; C 0.41 0.33 -2.08; H 1.41 0.74 -2.27; H 0.24 -0.54 -2.74; H -0.34 1.10 -2.35; C 0.50 -1.55 1.41; H -0.15 -1.29 2.27; H 0.25 -2.58 1.10; H 1.54 -1.52 1.75; Cl -1.48 1.50 0.84; Cl 2.09 1.06 0.54; Ga 3.70 -0.75 -0.53; C 2.39 -2.03 -1.33; H 2.80 -3.05 -1.16; H 2.29 -1.88 -2.42; H 1.38 -2.07 -0.90; C 4.58 0.52 -1.76; H 5.07 1.34 -1.21; H 5.36 0.00 -2.34; H 3.87 0.96 -2.48; C 4.54 -1.26 1.18; H 5.36 -1.98 1.00; H 3.83 -1.75 1.88; H 4.97 -0.39 1.70"}, {"no_barrier": "On the potential the free products can fall together into an intermediate with both the old and the new bonds with no barrier. ωB97X-D3(BJ) single points at 19 places on that approach, from +3 to -72 kJ/mol over those molecules in their lowest spins, show none over 4 kJ/mol, though one between two of them wouldn't show, and that functional and basis tend to bind more than ωB97M-V does."}], "lowest_complexes_found": [{"what": "a partly reacted form", "enthalpy_over_the_free_reactants_at_298_K_kJ_mol": {"ωB97M-V": 11.6, "PW6B95-D3(BJ)": 6.3, "PBE0-D3(BJ)": 17.0, "r²SCAN-D4": 19.8, "range": "13.5 kJ/mol, 99% of their mean size", "signs": "agree"}, "entropy_at_298_K_J_mol_K": -228.5, "parting": ["Ta–Cl 2.58 Å, order 0.61", "Ga–C 2.02 Å, order 0.81"], "forming": ["Ta–C 2.74 Å, order 0.29", "Ga–Cl 2.35 Å, order 0.49"], "other_bonds_between_the_two": ["Ta–Ga 2.81 Å, order 0.17", "Ta–C 2.76 Å, order 0.28"], "charge_on_the_first_reactants_atoms_e": -0.07}, {"what": "the reactants' complex", "enthalpy_over_the_free_reactants_at_298_K_kJ_mol": {"ωB97M-V": -23.1, "PW6B95-D3(BJ)": -24.0, "PBE0-D3(BJ)": -20.2, "r²SCAN-D4": -20.7, "range": "3.8 kJ/mol, 17% of their mean size", "signs": "agree"}, "entropy_at_298_K_J_mol_K": -170.4, "parting": ["Ta–Cl 2.36 Å, order 0.96", "Ga–C 1.99 Å, order 0.99"], "forming": ["Ta–C 3.68 Å, order 0.06", "Ga–Cl 2.73 Å, order 0.16"], "charge_on_the_first_reactants_atoms_e": 0.15}]}], "rates": {"°C": [100, 200, 300, 400], "log10_rate_constant_cm3_per_molecule_and_s": {"ωB97M-V": [-17.2, -16.8, -16.5, -16.2], "PW6B95-D3(BJ)": [-17.4, -16.9, -16.6, -16.3], "PBE0-D3(BJ)": [-18.1, -17.5, -17.0, -16.7], "r²SCAN-D4": [-18.0, -17.4, -17.0, -16.6], "range": [0.9, 0.7, 0.5, 0.5]}, "ωB97M-V_log10_chance_per_collision": [-7.6, -7.2, -6.9, -6.7], "ωB97M-V_limited_at_300_°C_by": "a saddle", "ωB97M-V_tunnelling_factor_at_the_highest_saddle": [1.0, 1.0, 1.0, 1.0]}, "doubts": ["Some of these results are doubtful; see the notes after them."], "notes_on_the_results": {"doubts": ["DFT didn't confirm the potential's lowest saddle for a stage of the singlet path, so the one given is from its next, which was up to 39 kJ/mol higher."]}, "run_times": ["search over shapes, conformers and spins, with the learned potential OrbMol-v2, 4 runs (10 to 18 atoms): 19 to 51 s each on 4 vCPUs (AMD EPYC, Intel Xeon).", "ωB97X-D3(BJ) relaxations and vibrations, and single points in four functionals, in PySCF, 2 runs (15 to 18 atoms): 556 to 584 s each on 8 vCPUs (AMD EPYC).", "ωB97X-D3(BJ) relaxations and vibrations, and single points in four functionals, in PySCF, 2 runs (10 to 13 atoms): 248 to 341 s each on 4 vCPUs (Intel Xeon).", "search for a reaction's path, with the learned potential OrbMol-v2, 2 runs (28 atoms): 606 to 982 s each on 16 vCPUs (AMD EPYC, Intel Xeon).", "ωB97X-D3(BJ) saddle search and vibrations, and single points in four functionals, in PySCF (28 atoms): 17,833 s on 16 vCPUs (AMD EPYC).", "ωB97X-D3(BJ) single points along a path, in PySCF (28 atoms): 665 s on 16 vCPUs (AMD EPYC).", "ωB97X-D3(BJ) relaxation of a complex, its vibrations, and single points in four functionals, in PySCF, 2 runs (28 atoms): 4,907 to 5,306 s each on 16 vCPUs (AMD EPYC, Intel Xeon).", "CCSD(T) in a triple-zeta basis, and MP2 in that and a quadruple-zeta one, in PySCF, 2 runs (15 to 18 atoms): 2,166 to 2,307 s each on 16 vCPUs (AMD EPYC).", "CCSD(T) in a triple-zeta basis, and MP2 in that and a quadruple-zeta one, in PySCF, 2 runs (10 to 13 atoms): 296 to 567 s each on 8 vCPUs (AMD EPYC, Intel Xeon)."]}